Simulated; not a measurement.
{"material": "P-3m1 NiTe₂(0001) on P6₃/mmc WSe₂(0001)", "family": "metals on semiconductors and insulators", "design": {"substrate": "WSe2", "film": "NiTe2", "fit": 1}, "method": "One abrupt interface between two stoichiometric slabs in vacuum, at 0 K, with the film strained to the substrate. Indices are on the axes of each space group's standard setting. Each crystal was relaxed beforehand in r²SCAN+rVV10 in VASP. The learned potential PET-MAD ranked its faces and endings, and with D3 chose the arrangement, and but for magnetic metals and some other magnets set the film's thinning and inner displacements and each slab's far face, which DFT holds as they are. r²SCAN+rVV10 in our DFT code (PAW, 480 eV, dipole correction) relaxed up to 6 Å on each side of the interface, and the same atoms of each slab alone, for up to three pairs of endings. The values are those of the pair with the highest work of separation less the cost of its two cuts, which is the potential's less what the bare slabs gain in DFT. Band edges are those of the unstrained bulk crystals in HSE06, plus any spin–orbit shift from r²SCAN in VASP, lined up by the atoms' potentials in each slab's middle, and followed to the interface along any field there.", "check_against_measurements": {"summary": "The barriers were compared with published measurements on 249 pairs, whatever face was measured and with a pair's two barriers related by its measured gap, and were 0.45 eV off for electrons and 0.53 for holes (root mean square), with the largest misses on wide gaps. Their differences between two substrates under one metal beat predicting none, though for electrons only narrowly without the gaps of over 5 eV, but those between two metals on one substrate didn't: they were 0.44 eV off against 0.38, though 70% of those measured at 0.2 eV or more had the right sign. The works were compared with those of 62 pairs, mostly from liquid drops on ceramics or glass and then raised by 28% (the median by which the solid metals' calculated surface energies exceed their liquids' measured surface tensions), and were 0.76 J/m² too high on average, most of all on nitrides, SiC and diamond, and their differences were worse than predicting none (1.04 against 0.54 J/m²). The dipole is unchecked. Where two metals' barriers were calculated to differ by 0.65 eV or more, the measured difference was typically a third of that, so a ranking of metals is the calculation's, and may not hold in real contacts. The 25 electron barriers that were calculated at 0.6 eV or less, with 1.5 eV or more for holes, were 0.5 eV too low on average. About a fifth of the library was added after this comparison: most of its magnets, ordered alloys and semimetals, every crystal of over 24 atoms, and those with Pr, Nd or a noble gas. Eleven electron barriers with those metals, seven of them Cr's, were then 0.77 eV off, or 0.43 without Cr on BN, which was 2.2 eV too low. Three more were stopped unfinished.", "properties": {"electron barrier": {"bar": "missed, with an error in a change of substrate of 0.63 eV, against a bar of 0.40 and 1.31 for predicting no change", "least_change_taken_as_resolved": "0.65 eV"}, "hole barrier": {"bar": "missed, with an error in a change of substrate of 0.80 eV, against a bar of 0.40 and 1.71 for predicting no change", "least_change_taken_as_resolved": "0.8 eV"}}, "failed": {"a barrier's change between two metals on one substrate": "an error of 0.44 eV, against a bar of 0.40 and 0.38 for predicting no change", "work of separation": "an error in a change of 1.04 J/m², against a bar of 0.45 and 0.54 for predicting no change"}}, "known_limit": "Against measurements of liquid metals on crystals with a gap, this method's works of separation did worse than predicting no change. They are those of ideal, clean faces, and can be many times the measured ones, above all on diamond, SiC and nitrides.", "warnings": ["Nothing tests how far the two crystals would react in time, or whether this interface could be grown. Other faces, endings or oxygen contents can give very different values."], "substrate": {"formula": "WSe2", "space_group": "P6_3/mmc", "lattice_lengths_A": [3.299, 3.299, 13.083], "face": "(0001)", "cells_in_the_ending": 1, "outer_planes_before_relaxing": "Se, W at 1.7 Å", "on_the_relaxed_bare_face": "each element's outermost atom lies at a depth of 0.0 Å for Se and 1.7 Å for W", "hse06_gap_eV": 1.42, "r2scan_rvv10_gap_without_spin_orbit_coupling_eV": 1.12, "spin_orbit_coupling_included": true, "bare_ionisation_energy_eV": 5.12, "bare_electron_affinity_eV": 3.7}, "film": {"formula": "NiTe2", "space_group": "P-3m1", "lattice_lengths_A": [3.849, 3.849, 5.288], "face": "(0001)", "cells_in_the_ending": 1, "outer_planes_before_relaxing": "Te, Ni at 1.3 Å, Te at 2.6 Å", "on_the_relaxed_bare_face": "each element's outermost atom lies at a depth of 0.0 Å for Te and 1.3 Å for Ni", "note": "The lattice lengths are the unstrained crystal's, and the bare levels the strained film's.", "bare_work_function_eV": 4.69}, "fit": "3 cells of NiTe₂(0001) on 4 of WSe₂(0001), with [01-10] along [11-20], in 37.7 Å² and 75 atoms; the film is strained by −1.0% and −1.0% in the plane and +1.6% along its normal", "values": {"electron_barrier_eV": 0.88, "hole_barrier_eV": 0.53, "work_of_separation_J_per_m2": 0.32, "shortest_distance_across_A": 3.65, "interface_dipole_eV": 0.1}, "standard_errors": {}, "definitions": {"electron_barrier_eV": "The substrate's conduction edge less the Fermi level.", "hole_barrier_eV": "The Fermi level less the substrate's valence edge.", "work_of_separation_J_per_m2": "The energy to part the interface into two relaxed slabs, with the film still strained.", "shortest_distance_across_A": "The shortest distance between an atom of the substrate and one of the film.", "interface_dipole_eV": "How far joining raises the film's levels against the substrate's, from where a common vacuum level puts them."}, "search": ["the learned potential PET-MAD, with D3's dispersion, relaxed 32 placings, and has a work of separation of 0.38 J/m² for this one", "WSe₂ ends, before relaxing and in one cell of its face, in Se, W at 1.7 Å", "NiTe₂ ends, before relaxing and in one cell of its face, in Te, Ni at 1.3 Å, Te at 2.6 Å"], "other_endings": [], "bonding": "shortest distance across 3.65 Å (Te–Se, the film's atom first); contacts within 1.17 times their covalent radii and 0.7 Å of both atoms' shortest: none", "structure": {"cell_A": [[6.599, 0.0, 0.0], [-3.299, 5.715, 0.0], [0.0, 0.0, 53.76]], "symbols": "Se W Se Se W Se Se W Se Se W Se Se W Se Se W Se Se W Se Se W Se Se W Se Se W Se Se W Se Se W Se Se W Se Se W Se Se W Se Se W Se Te Ni Te Te Ni Te Te Ni Te Te Ni Te Te Ni Te Te Ni Te Te Ni Te Te Ni Te Te Ni Te", "substrate_atoms": 48, "positions_from_the_learned_potential_A": [[1.66, 0.95, 6.88], [0.0, 1.9, 8.54], [1.65, 0.95, 10.2], [-0.0, 1.9, 13.52], [1.65, 0.95, 15.18], [-0.0, 1.9, 16.85], [1.65, 0.95, 20.06], [-0.0, 1.9, 21.72], [1.65, 0.95, 23.39], [-0.02, 1.91, 26.7], [1.63, 0.96, 28.36], [-0.02, 1.92, 30.03], [0.01, 3.8, 6.88], [-1.65, 4.76, 8.54], [0.0, 3.8, 10.2], [-1.65, 4.76, 13.52], [-0.0, 3.81, 15.18], [-1.65, 4.76, 16.85], [-0.0, 3.81, 20.06], [-1.65, 4.76, 21.72], [-0.0, 3.81, 23.39], [-1.67, 4.77, 26.7], [-0.02, 3.82, 28.36], [-1.67, 4.76, 30.02], [4.96, 0.95, 6.88], [3.3, 1.9, 8.54], [4.95, 0.95, 10.2], [3.3, 1.9, 13.52], [4.95, 0.95, 15.18], [3.3, 1.9, 16.85], [4.95, 0.95, 20.06], [3.3, 1.9, 21.72], [4.95, 0.95, 23.39], [3.28, 1.92, 26.7], [4.93, 0.97, 28.36], [3.27, 1.91, 30.03], [3.31, 3.8, 6.88], [1.65, 4.76, 8.54], [3.3, 3.8, 10.2], [1.65, 4.76, 13.52], [3.3, 3.81, 15.18], [1.65, 4.76, 16.85], [3.3, 3.81, 20.06], [1.65, 4.76, 21.72], [3.3, 3.81, 23.39], [1.63, 4.78, 26.7], [3.28, 3.82, 28.36], [1.63, 4.78, 30.02], [3.65, 3.79, 46.88], [-0.75, 3.79, 45.53], [4.74, 1.89, 44.23], [3.65, 3.8, 41.47], [-0.75, 3.8, 40.15], [4.75, 1.89, 38.82], [3.65, 3.8, 36.06], [-0.75, 3.79, 34.74], [4.74, 1.89, 33.41], [0.35, 5.7, 46.88], [2.55, 5.69, 45.53], [1.44, 3.79, 44.23], [0.35, 5.7, 41.47], [2.55, 5.7, 40.15], [1.45, 3.8, 38.82], [0.35, 5.69, 36.06], [2.55, 5.69, 34.74], [1.45, 3.77, 33.42], [0.35, 1.89, 46.88], [2.55, 1.89, 45.53], [-1.86, 5.7, 44.23], [0.35, 1.89, 41.47], [2.55, 1.89, 40.15], [-1.85, 5.7, 38.82], [0.34, 1.89, 36.05], [2.55, 1.89, 34.76], [1.45, 0.0, 33.42]], "relaxed_positions_A": [[1.66, 0.95, 6.88], [0.0, 1.9, 8.54], [1.65, 0.95, 10.2], [0.0, 1.9, 13.52], [1.65, 0.95, 15.18], [0.0, 1.9, 16.85], [1.65, 0.95, 20.06], [0.0, 1.9, 21.72], [1.65, 0.95, 23.39], [-0.02, 1.91, 26.64], [1.63, 0.95, 28.3], [-0.01, 1.91, 29.97], [0.01, 3.8, 6.88], [-1.65, 4.76, 8.54], [0.0, 3.8, 10.2], [-1.65, 4.76, 13.52], [0.0, 3.81, 15.18], [-1.65, 4.76, 16.85], [0.0, 3.81, 20.06], [-1.65, 4.76, 21.72], [0.0, 3.81, 23.39], [-1.67, 4.76, 26.64], [-0.01, 3.81, 28.3], [-1.67, 4.76, 29.96], [4.96, 0.95, 6.88], [3.3, 1.9, 8.54], [4.95, 0.95, 10.2], [3.3, 1.9, 13.52], [4.95, 0.95, 15.18], [3.3, 1.9, 16.85], [4.95, 0.95, 20.06], [3.3, 1.9, 21.72], [4.95, 0.95, 23.39], [3.28, 1.91, 26.64], [4.93, 0.97, 28.3], [3.27, 1.91, 29.97], [3.31, 3.8, 6.88], [1.65, 4.76, 8.54], [3.3, 3.8, 10.2], [1.65, 4.76, 13.52], [3.3, 3.81, 15.18], [1.65, 4.76, 16.85], [3.3, 3.81, 20.06], [1.65, 4.76, 21.72], [3.3, 3.81, 23.39], [1.63, 4.77, 26.64], [3.28, 3.82, 28.3], [1.63, 4.78, 29.96], [3.6, 3.71, 46.87], [-0.8, 3.71, 45.52], [4.7, 1.8, 44.22], [3.6, 3.71, 41.46], [-0.79, 3.71, 40.14], [4.7, 1.81, 38.81], [3.66, 3.81, 36.11], [-0.74, 3.8, 34.8], [4.75, 1.89, 33.47], [0.3, 5.61, 46.87], [2.5, 5.61, 45.52], [1.4, 3.71, 44.22], [0.31, 5.62, 41.46], [2.5, 5.62, 40.14], [1.41, 3.71, 38.81], [0.36, 5.71, 36.11], [2.56, 5.7, 34.8], [1.46, 3.78, 33.48], [0.3, 1.8, 46.87], [2.5, 1.8, 45.52], [-1.9, 5.61, 44.22], [0.31, 1.81, 41.46], [2.5, 1.81, 40.14], [-1.89, 5.62, 38.81], [0.36, 1.9, 36.1], [2.56, 1.89, 34.82], [1.46, 0.0, 33.48]], "largest_force_eV_per_A": 0.019}, "run_times": ["structure search with the learned potential PET-MAD and D3 (75 atoms): 42 s on 16 vCPUs (AMD EPYC).", "r²SCAN+rVV10 potentials and edges of a bulk crystal in our DFT code (6 atoms): 6 s on 16 vCPUs (AMD EPYC).", "HSE06 band edges of a bulk crystal in our DFT code (6 atoms): 15 s on 16 vCPUs (AMD EPYC).", "r²SCAN+rVV10 relaxation of a slab in our DFT code, 3 runs (27 to 75 atoms): 43 to 536 s each on 16 vCPUs (AMD EPYC, Intel Xeon).", "r²SCAN+rVV10 single point of a slab in our DFT code, 3 runs (27 to 75 atoms): 58 to 286 s each on 16 vCPUs (Intel Xeon)."]}